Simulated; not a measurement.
{"material": "I4/mmm Ba₂ZrS₄(001) on R-3m KPrS₂(0001)", "family": "junctions of semiconductors and insulators", "design": {"substrate": "KPrS2", "film": "Ba2ZrS4", "fit": 1}, "method": "One abrupt interface between two stoichiometric slabs in vacuum, at 0 K, with the film strained to the substrate. Indices are on the axes of each space group's standard setting. Each crystal was relaxed beforehand in r²SCAN+rVV10 in VASP. The learned potential PET-MAD ranked its faces and endings, and with D3 chose the arrangement, and but for magnetic metals and some other magnets set the film's thinning and inner displacements and each slab's far face, which DFT holds as they are. r²SCAN+rVV10 in our DFT code (PAW, 480 eV, dipole correction) relaxed up to 6 Å on each side of the interface, and the same atoms of each slab alone, for up to three pairs of endings. The values are those of the pair with the highest work of separation less the cost of its two cuts, which is the potential's less what the bare slabs gain in DFT. Band edges are those of the unstrained bulk crystals in HSE06, plus any spin–orbit shift from r²SCAN in VASP, lined up by the atoms' potentials in each slab's middle, and followed to the interface along any field there.", "check_against_measurements": {"summary": "The valence offsets were compared with published measurements on 103 pairs, whatever face was measured, and the conduction offsets on 40, many of them derived from measured gaps. They were 0.91 and 0.93 eV off (root mean square). Half of the valence offsets were within 0.38 eV, but 19 missed by over 1 eV, and the worst by 3.9 eV. Sorted afterwards, those with a face that is said to be made neutral by a partly filled plane, or with a warning of a field, did no better than predicting no change, and those with a gap of over 6 eV were about 1.2 eV off. The work and the dipole are unchecked. About a fifth of the library was added after this comparison: most of its magnets, ordered alloys and semimetals, every crystal of over 24 atoms, and those with Pr, Nd or a noble gas.", "properties": {"valence offset": {"bar": "missed, with a mean error in a change of 0.92 eV, against a bar of 0.35 and 1.76 for predicting no change", "least_change_taken_as_resolved": "0.95 eV"}, "conduction offset": {"bar": "missed, with a mean error in a change of 0.70 eV, against a bar of 0.35 and 1.42 for predicting no change", "least_change_taken_as_resolved": "0.95 eV"}}}, "known_limit": "Our DFT code often warns that a k-mesh, which is shifted off Γ, lacks the crystal's symmetry. For 107 bulk crystals with that warning, the HSE06 gaps were within 0.1 eV of VASP's. Its effect on the slabs is untested.", "warnings": ["The 4f electrons of Pr are held in the core, as for a trivalent atom, by pslibrary's PAW files with an added f projector that was set by agreement with VASP.", "In real KPrS₂, 4f levels can lie inside this gap, which may then be narrower, and neither code has them.", "Nothing tests how far the two crystals would react in time, or whether this interface could be grown. Other faces, endings or oxygen contents can give very different values."], "caution": "Some of these results are doubtful; see the notes after them.", "substrate": {"formula": "KPrS2", "space_group": "R-3m", "lattice_lengths_A": [4.207, 4.207, 21.896], "face": "(0001)", "cells_in_the_ending": 2, "outer_planes_before_relaxing": "K, S₂ at 2.1 Å", "on_the_relaxed_bare_face": "each element's outermost atom lies at a depth of 0.0 Å for K, 1.7 Å for S and 3.3 Å for Pr", "hse06_gap_eV": 3.08, "r2scan_rvv10_gap_without_spin_orbit_coupling_eV": 2.54, "spin_orbit_coupling_included": true, "bare_ionisation_energy_eV": 2.84, "bare_electron_affinity_eV": -0.23}, "film": {"formula": "Ba2ZrS4", "space_group": "I4/mmm", "lattice_lengths_A": [4.958, 4.958, 15.764], "face": "(001)", "cells_in_the_ending": 1, "outer_planes_before_relaxing": "S, Ba at 0.3 Å, ZrS₂ at 2.6 Å", "on_the_relaxed_bare_face": "each element's outermost atom lies at a depth of 0.0 Å for S, 0.4 Å for Ba and 2.5 Å for Zr", "note": "The lattice lengths are the unstrained crystal's, and the bare levels the strained film's.", "hse06_gap_eV": 1.36, "r2scan_rvv10_gap_without_spin_orbit_coupling_eV": 0.9, "spin_orbit_coupling_included": true, "bare_ionisation_energy_eV": 5.03, "bare_electron_affinity_eV": 3.67}, "fit": "6 cells of Ba₂ZrS₄(001) on 10 of KPrS₂(0001), with [210] along [14-50], in 153.3 Å² and 246 atoms; the film is strained by +3.9% and +0.0% in the plane and −0.8% along its normal", "values": {"valence_offset_eV": -1.25, "conduction_offset_eV": -2.97, "work_of_separation_J_per_m2": 0.22, "shortest_distance_across_A": 3.11, "interface_dipole_eV": 0.94, "alignment": "staggered (type II), with the lower conduction edge in Ba₂ZrS₄ and the higher valence edge in KPrS₂"}, "standard_errors": {"valence_offset_eV": 0.2, "conduction_offset_eV": 0.2, "interface_dipole_eV": 0.2}, "definitions": {"valence_offset_eV": "The film's valence edge less the substrate's.", "conduction_offset_eV": "The film's conduction edge less the substrate's.", "work_of_separation_J_per_m2": "The energy to part the interface into two relaxed slabs, with the film still strained.", "shortest_distance_across_A": "The shortest distance between an atom of the substrate and one of the film.", "interface_dipole_eV": "How far joining raises the film's levels against the substrate's, from where a common vacuum level puts them.", "standard_errors": "Rough allowances for tied endings, a field in a slab, charge in r²SCAN's bands or a semimetal's gap on the k-mesh. They aren't statistical, and leave out the method's own error."}, "search": ["the learned potential PET-MAD, with D3's dispersion, relaxed 32 placings, and has a work of separation of 0.32 J/m² for this one", "KPrS₂(0001) is made neutral by a partly filled outer plane, and ends, before relaxing and in 2 cells of its face, in K, S₂ at 2.1 Å", "Ba₂ZrS₄ ends, before relaxing and in one cell of its face, in S, Ba at 0.3 Å, ZrS₂ at 2.6 Å", "the potential has no spin, and was given La in place of Pr"], "other_endings": [], "bonding": "shortest distance across 3.11 Å (S–K, the film's atom first); contacts within 1.17 times their covalent radii and 0.7 Å of both atoms' shortest: S–K 4.6 per nm² at 3.11–3.54 Å, Ba–K 2.6 per nm² at 3.80–4.02 Å", "structure": {"cell_A": [[-8.415, 7.287, 0.0], [-12.622, -7.287, 0.0], [0.0, 0.0, 60.48]], "symbols": "K S S Pr Pr S S K K S S Pr Pr S S K K S S Pr Pr S S K K S S Pr Pr S S K K S S Pr Pr S S K K S S Pr Pr S S K K S S Pr Pr S S K K S S Pr Pr S S K K S S Pr Pr S S K K S S Pr Pr S S K K S S Pr Pr S S K K S S Pr Pr S S K K S S Pr Pr S S K K S S Pr Pr S S K K S S Pr Pr S S K S Ba Zr S S Ba S S Ba Zr S S Ba S S Ba Zr S S Ba S S Ba Zr S S Ba S S Ba Zr S S Ba S S Ba Zr S S Ba S S Ba Zr S S Ba S S Ba Zr S S Ba S S Ba Zr S S Ba S S Ba Zr S S Ba S S Ba Zr S S Ba S S Ba Zr S S Ba S S Ba Zr S S Ba S S Ba Zr S S Ba S S Ba Zr S S Ba S S Ba Zr S S Ba S S Ba Zr S S Ba S S Ba Zr S S Ba S", "substrate_atoms": 120, "positions_from_the_learned_potential_A": [[-6.31, -3.61, 7.93], [-8.42, -4.82, 9.69], [-6.31, -1.24, 9.76], [-14.73, 1.2, 11.25], [-4.21, -2.41, 11.33], [-4.21, 0.03, 12.86], [-14.73, 3.61, 12.87], [-12.62, 2.43, 14.93], [-6.31, -1.21, 14.93], [-14.73, 1.21, 17.04], [-8.41, -2.43, 17.04], [-4.21, -0.0, 18.58], [-6.31, -3.64, 18.58], [-6.31, -1.21, 20.13], [-12.62, 2.43, 20.13], [-14.73, 1.21, 22.23], [-4.21, -2.43, 22.23], [-16.86, -0.01, 24.28], [-6.31, -3.64, 24.28], [-6.31, -1.19, 25.89], [-12.63, 2.41, 25.85], [-4.26, -2.46, 27.5], [-14.74, 1.2, 27.4], [-14.87, 3.55, 29.26], [-10.52, 3.67, 7.93], [-12.62, 2.46, 9.69], [-10.52, 6.05, 9.76], [-10.52, 1.2, 11.25], [-8.42, 4.88, 11.33], [-12.62, -7.26, 12.86], [-10.52, 3.61, 12.87], [-8.41, 2.43, 14.93], [-2.1, -1.21, 14.93], [-10.52, 1.21, 17.04], [-4.21, -2.43, 17.04], [-0.0, -0.0, 18.58], [-10.52, 3.64, 18.58], [-2.1, -1.21, 20.13], [-8.41, 2.43, 20.13], [-10.52, 1.21, 22.23], [-8.41, 4.86, 22.23], [-12.63, 0.01, 24.24], [-10.54, 3.68, 24.3], [-2.11, -1.19, 25.98], [-8.41, 2.42, 25.82], [-8.41, 4.8, 27.51], [-10.51, 1.18, 27.36], [-10.61, 3.5, 29.22], [-6.31, 3.67, 7.93], [-8.42, 2.46, 9.69], [-18.93, -1.24, 9.76], [-6.31, 1.2, 11.25], [-16.83, -2.41, 11.33], [-16.83, 0.03, 12.86], [-6.31, 3.61, 12.87], [-4.21, 2.43, 14.93], [-18.93, -1.21, 14.93], [-6.31, 1.21, 17.04], [-8.41, 4.86, 17.04], [-16.83, -0.0, 18.58], [-6.31, 3.64, 18.58], [-18.93, -1.21, 20.13], [-4.21, 2.43, 20.13], [-6.31, 1.21, 22.23], [-16.83, -2.43, 22.23], [-8.4, -0.01, 24.24], [-6.32, 3.7, 24.27], [-18.95, -1.19, 25.96], [-4.2, 2.42, 25.79], [-16.8, -2.47, 27.39], [-6.3, 1.24, 27.3], [-6.19, 3.54, 29.27], [-14.73, -3.61, 7.93], [-4.21, 2.46, 9.69], [-14.73, -1.24, 9.76], [-2.11, 1.2, 11.25], [-12.63, -2.41, 11.33], [-12.62, 0.03, 12.86], [-14.73, -3.67, 12.87], [-12.62, -4.86, 14.93], [-14.73, -1.21, 14.93], [-2.1, 1.21, 17.04], [-16.83, -2.43, 17.04], [-12.62, -0.0, 18.58], [-14.73, -3.64, 18.58], [-14.73, -1.21, 20.13], [-12.62, -4.86, 20.13], [-2.1, 1.21, 22.23], [-12.62, -2.43, 22.23], [-4.19, -0.04, 24.28], [-14.72, -3.62, 24.22], [-14.74, -1.19, 25.85], [-12.62, -4.88, 25.78], [-12.6, -2.43, 27.29], [-2.1, 1.28, 27.34], [-14.55, -3.55, 29.21], [-10.52, -3.61, 7.93], [-12.62, -4.82, 9.69], [-10.52, -1.24, 9.76], [-18.94, 1.2, 11.25], [-8.42, -2.41, 11.33], [-8.42, 0.03, 12.86], [-10.52, -3.67, 12.87], [-8.41, -4.86, 14.93], [-10.52, -1.21, 14.93], [-10.52, -6.07, 17.04], [-12.62, -2.43, 17.04], [-8.41, -0.0, 18.58], [-10.52, -3.64, 18.58], [-10.52, -1.21, 20.13], [-8.41, -4.86, 20.13], [-10.52, -6.07, 22.23], [-8.41, -2.43, 22.23], [-8.42, 7.23, 24.3], [-10.5, -3.64, 24.23], [-10.51, -1.19, 25.83], [-16.84, 2.42, 25.84], [-8.44, -2.42, 27.4], [-10.55, -6.0, 27.41], [-10.54, -3.53, 29.24], [-1.86, -0.15, 52.55], [-11.31, -5.6, 52.09], [-1.85, -0.14, 50.04], [-13.77, -5.0, 50.0], [-7.81, 6.54, 50.0], [-11.32, -5.61, 47.8], [-8.16, -3.78, 47.44], [-11.32, -5.61, 44.74], [-8.16, -3.78, 44.38], [-11.32, -5.6, 42.18], [-7.81, 6.54, 42.18], [-13.77, -5.0, 42.18], [-1.85, -0.14, 39.99], [-11.32, -5.61, 39.62], [-1.85, -0.14, 36.93], [-11.32, -5.61, 36.56], [-8.17, -3.78, 34.35], [-17.25, 1.04, 34.3], [-10.6, -3.17, 34.44], [-11.34, -5.71, 32.3], [-8.41, -3.88, 31.76], [-6.77, 1.07, 52.55], [-3.59, 2.9, 52.09], [-6.76, 1.07, 50.04], [-6.05, 3.5, 50.0], [-4.3, 0.47, 50.0], [-3.6, 2.89, 47.8], [-13.07, -2.57, 47.44], [-3.61, 2.9, 44.74], [-13.07, -2.57, 44.38], [-3.61, 2.9, 42.18], [-4.3, 0.47, 42.18], [-6.06, 3.5, 42.18], [-6.76, 1.07, 39.99], [-3.6, 2.9, 39.62], [-6.76, 1.07, 36.93], [-3.6, 2.9, 36.56], [-13.03, -2.58, 34.36], [-13.78, -4.99, 34.35], [-15.49, -1.95, 34.26], [-3.76, 2.78, 32.47], [-12.81, -2.67, 31.76], [-11.68, 2.28, 52.55], [-8.5, 4.11, 52.09], [-11.67, 2.29, 50.04], [-10.96, 4.72, 50.0], [-9.21, 1.68, 50.0], [-8.51, 4.11, 47.8], [-17.98, -1.35, 47.44], [-8.51, 4.11, 44.74], [-17.98, -1.35, 44.38], [-8.51, 4.11, 42.18], [-9.21, 1.68, 42.18], [-10.97, 4.72, 42.18], [-11.67, 2.29, 39.99], [-8.51, 4.11, 39.62], [-11.67, 2.29, 36.93], [-8.51, 4.11, 36.56], [-17.94, -1.37, 34.39], [-6.06, 3.5, 34.56], [-7.78, 6.58, 34.41], [-8.35, 4.23, 32.42], [-18.1, -1.65, 31.84], [-8.17, -3.79, 52.55], [-5.0, -1.96, 52.09], [-8.16, -3.78, 50.04], [-7.45, -1.36, 50.0], [-14.12, 2.9, 50.0], [-5.01, -1.96, 47.8], [-1.85, -0.14, 47.44], [-5.01, -1.96, 44.74], [-1.85, -0.14, 44.38], [-5.01, -1.96, 42.18], [-14.12, 2.9, 42.18], [-7.46, -1.35, 42.18], [-8.16, -3.79, 39.99], [-5.01, -1.96, 39.62], [-8.16, -3.78, 36.93], [-5.01, -1.96, 36.56], [-1.83, -0.13, 34.41], [-10.92, 4.71, 34.4], [-4.31, 0.44, 34.45], [-4.71, -1.76, 32.26], [-1.9, -0.17, 31.85], [-13.08, -2.58, 52.55], [-9.9, -0.74, 52.09], [-13.07, -2.57, 50.04], [-12.36, -0.14, 50.0], [-10.61, -3.18, 50.0], [-9.92, -0.75, 47.8], [-6.76, 1.07, 47.44], [-9.92, -0.75, 44.74], [-6.76, 1.07, 44.38], [-9.92, -0.75, 42.18], [-10.61, -3.18, 42.18], [-12.37, -0.14, 42.18], [-13.07, -2.57, 39.99], [-9.92, -0.75, 39.62], [-13.07, -2.57, 36.93], [-9.92, -0.75, 36.56], [-6.78, 1.08, 34.38], [-7.45, -1.35, 34.18], [-9.24, 1.66, 34.25], [-9.97, -0.78, 32.2], [-6.59, 1.37, 31.83], [-17.99, -1.36, 52.55], [-14.81, 0.47, 52.09], [-17.98, -1.35, 50.04], [-17.27, 1.07, 50.0], [-15.52, -1.96, 50.0], [-14.82, 0.47, 47.8], [-11.67, 2.29, 47.44], [-14.83, 0.47, 44.74], [-11.67, 2.29, 44.38], [-14.83, 0.47, 42.18], [-15.52, -1.96, 42.18], [-17.28, 1.07, 42.18], [-17.98, -1.36, 39.99], [-14.82, 0.47, 39.62], [-17.98, -1.35, 36.93], [-14.82, 0.47, 36.56], [-11.69, 2.31, 34.37], [-12.37, -0.14, 34.29], [-14.15, 2.92, 34.34], [-14.76, 0.52, 32.22], [-11.9, 2.41, 31.8]], "relaxed_positions_A": [[-6.31, -3.61, 7.93], [-8.42, -4.82, 9.69], [-6.31, -1.24, 9.76], [-14.73, 1.2, 11.25], [-4.21, -2.41, 11.33], [-4.21, 0.03, 12.86], [-14.73, 3.61, 12.87], [-12.62, 2.43, 14.93], [-6.31, -1.21, 14.93], [-14.73, 1.21, 17.04], [-8.41, -2.43, 17.04], [-4.21, 0.0, 18.58], [-6.31, -3.64, 18.58], [-6.31, -1.21, 20.13], [-12.62, 2.43, 20.13], [-14.73, 1.21, 22.23], [-4.21, -2.43, 22.23], [-16.86, -0.02, 24.36], [-6.31, -3.64, 24.34], [-6.3, -1.19, 25.9], [-12.63, 2.4, 25.87], [-4.26, -2.45, 27.52], [-14.73, 1.2, 27.45], [-14.87, 3.57, 29.22], [-10.52, 3.67, 7.93], [-12.62, 2.46, 9.69], [-10.52, 6.05, 9.76], [-10.52, 1.2, 11.25], [-8.42, 4.88, 11.33], [-12.62, -7.26, 12.86], [-10.52, 3.61, 12.87], [-8.41, 2.43, 14.93], [-2.1, -1.21, 14.93], [-10.52, 1.21, 17.04], [-4.21, -2.43, 17.04], [0.0, 0.0, 18.58], [-10.52, 3.64, 18.58], [-2.1, -1.21, 20.13], [-8.41, 2.43, 20.13], [-10.52, 1.21, 22.23], [-8.41, 4.86, 22.23], [-12.64, 0.01, 24.3], [-10.53, 3.69, 24.37], [-2.1, -1.18, 26.01], [-8.41, 2.41, 25.86], [-8.41, 4.8, 27.55], [-10.51, 1.18, 27.36], [-10.62, 3.48, 29.2], [-6.31, 3.67, 7.93], [-8.42, 2.46, 9.69], [-18.93, -1.24, 9.76], [-6.31, 1.2, 11.25], [-16.83, -2.41, 11.33], [-16.83, 0.03, 12.86], [-6.31, 3.61, 12.87], [-4.21, 2.43, 14.93], [-18.93, -1.21, 14.93], [-6.31, 1.21, 17.04], [-8.41, 4.86, 17.04], [-16.83, 0.0, 18.58], [-6.31, 3.64, 18.58], [-18.93, -1.21, 20.13], [-4.21, 2.43, 20.13], [-6.31, 1.21, 22.23], [-16.83, -2.43, 22.23], [-8.39, 0.0, 24.29], [-6.31, 3.7, 24.35], [-18.93, -1.19, 26.02], [-4.19, 2.41, 25.85], [-16.78, -2.47, 27.47], [-6.3, 1.23, 27.35], [-6.21, 3.54, 29.24], [-14.73, -3.61, 7.93], [-4.21, 2.46, 9.69], [-14.73, -1.24, 9.76], [-2.11, 1.2, 11.25], [-12.63, -2.41, 11.33], [-12.62, 0.03, 12.86], [-14.73, -3.67, 12.87], [-12.62, -4.86, 14.93], [-14.73, -1.21, 14.93], [-2.1, 1.21, 17.04], [-16.83, -2.43, 17.04], [-12.62, 0.0, 18.58], [-14.73, -3.64, 18.58], [-14.73, -1.21, 20.13], [-12.62, -4.86, 20.13], [-2.1, 1.21, 22.23], [-12.62, -2.43, 22.23], [-4.17, -0.04, 24.35], [-14.72, -3.62, 24.3], [-14.73, -1.2, 25.89], [-12.61, -4.88, 25.84], [-12.58, -2.41, 27.33], [-2.09, 1.28, 27.42], [-14.52, -3.55, 29.19], [-10.52, -3.61, 7.93], [-12.62, -4.82, 9.69], [-10.52, -1.24, 9.76], [-18.94, 1.2, 11.25], [-8.42, -2.41, 11.33], [-8.42, 0.03, 12.86], [-10.52, -3.67, 12.87], [-8.41, -4.86, 14.93], [-10.52, -1.21, 14.93], [-10.52, -6.07, 17.04], [-12.62, -2.43, 17.04], [-8.41, 0.0, 18.58], [-10.52, -3.64, 18.58], [-10.52, -1.21, 20.13], [-8.41, -4.86, 20.13], [-10.52, -6.07, 22.23], [-8.41, -2.43, 22.23], [-8.41, 7.23, 24.39], [-10.5, -3.65, 24.29], [-10.5, -1.19, 25.82], [-16.84, 2.41, 25.87], [-8.43, -2.41, 27.39], [-10.53, -6.01, 27.48], [-10.51, -3.51, 29.2], [-1.88, -0.16, 52.53], [-11.32, -5.61, 52.07], [-1.87, -0.15, 50.01], [-13.78, -5.01, 49.98], [-7.83, 6.53, 49.98], [-11.33, -5.61, 47.78], [-8.18, -3.79, 47.42], [-11.34, -5.61, 44.72], [-8.18, -3.79, 44.36], [-11.34, -5.61, 42.16], [-7.82, 6.53, 42.16], [-13.79, -5.01, 42.16], [-1.87, -0.15, 39.96], [-11.33, -5.61, 39.6], [-1.87, -0.15, 36.9], [-11.33, -5.61, 36.54], [-8.17, -3.79, 34.3], [-17.26, 1.04, 34.28], [-10.61, -3.18, 34.44], [-11.3, -5.74, 32.18], [-8.42, -3.89, 31.75], [-6.78, 1.06, 52.53], [-3.61, 2.89, 52.07], [-6.77, 1.07, 50.01], [-6.07, 3.49, 49.98], [-4.32, 0.46, 49.98], [-3.62, 2.89, 47.78], [-13.09, -2.58, 47.42], [-3.62, 2.89, 44.72], [-13.09, -2.58, 44.36], [-3.62, 2.89, 42.16], [-4.32, 0.46, 42.16], [-6.08, 3.5, 42.16], [-6.78, 1.07, 39.96], [-3.62, 2.89, 39.6], [-6.78, 1.07, 36.9], [-3.62, 2.89, 36.54], [-13.04, -2.58, 34.31], [-13.79, -5.0, 34.31], [-15.5, -1.96, 34.22], [-3.78, 2.79, 32.35], [-12.8, -2.65, 31.75], [-11.69, 2.27, 52.53], [-8.52, 4.11, 52.07], [-11.68, 2.28, 50.01], [-10.98, 4.71, 49.98], [-9.23, 1.68, 49.98], [-8.53, 4.1, 47.78], [-18.0, -1.36, 47.42], [-8.53, 4.1, 44.72], [-18.0, -1.36, 44.36], [-8.53, 4.1, 42.16], [-9.23, 1.67, 42.16], [-10.99, 4.71, 42.16], [-11.68, 2.28, 39.96], [-8.53, 4.1, 39.6], [-11.69, 2.28, 36.9], [-8.53, 4.1, 36.54], [-17.95, -1.37, 34.33], [-6.08, 3.5, 34.52], [-7.8, 6.58, 34.39], [-8.37, 4.25, 32.34], [-18.15, -1.61, 31.81], [-8.19, -3.8, 52.53], [-5.01, -1.96, 52.07], [-8.18, -3.79, 50.01], [-7.47, -1.36, 49.98], [-14.14, 2.89, 49.98], [-5.02, -1.97, 47.78], [-1.87, -0.15, 47.42], [-5.02, -1.97, 44.72], [-1.87, -0.15, 44.36], [-5.03, -1.97, 42.16], [-14.13, 2.89, 42.16], [-7.48, -1.36, 42.16], [-8.18, -3.79, 39.96], [-5.02, -1.97, 39.6], [-8.18, -3.79, 36.9], [-5.02, -1.97, 36.54], [-1.84, -0.13, 34.35], [-10.94, 4.71, 34.37], [-4.32, 0.45, 34.43], [-4.74, -1.73, 32.16], [-1.91, -0.21, 31.83], [-13.09, -2.58, 52.53], [-9.92, -0.75, 52.07], [-13.08, -2.58, 50.01], [-12.38, -0.15, 49.98], [-10.63, -3.18, 49.98], [-9.93, -0.76, 47.78], [-6.78, 1.07, 47.42], [-9.93, -0.75, 44.72], [-6.78, 1.07, 44.36], [-9.93, -0.75, 42.16], [-10.63, -3.18, 42.16], [-12.39, -0.15, 42.16], [-13.09, -2.58, 39.96], [-9.93, -0.75, 39.6], [-13.09, -2.58, 36.9], [-9.93, -0.75, 36.54], [-6.8, 1.08, 34.32], [-7.46, -1.35, 34.18], [-9.25, 1.66, 34.22], [-10.03, -0.82, 32.16], [-6.57, 1.35, 31.81], [-18.0, -1.37, 52.53], [-14.83, 0.46, 52.07], [-17.99, -1.36, 50.01], [-17.29, 1.06, 49.98], [-15.54, -1.97, 49.98], [-14.84, 0.46, 47.78], [-11.68, 2.28, 47.42], [-14.84, 0.46, 44.72], [-11.68, 2.28, 44.36], [-14.84, 0.46, 42.16], [-15.54, -1.97, 42.16], [-17.3, 1.07, 42.16], [-18.0, -1.36, 39.96], [-14.84, 0.46, 39.6], [-18.0, -1.36, 36.9], [-14.84, 0.46, 36.54], [-11.71, 2.31, 34.31], [-12.39, -0.14, 34.3], [-14.16, 2.92, 34.34], [-14.74, 0.55, 32.1], [-11.95, 2.37, 31.78]], "largest_force_eV_per_A": 0.061}, "notes_on_the_results": {"warnings": ["KPrS₂'s bare levels, and so the dipole, are those of its partly filled plane, and may be far from a real surface's. So may the line-up, where the crystals hardly bond.", "In r²SCAN's narrower gaps the two crystals' bands overlap, so charge that passes between them may make the offsets too small."]}, "run_times": ["structure search with the learned potential PET-MAD and D3 (246 atoms): 219 s on 16 vCPUs (AMD EPYC).", "r²SCAN+rVV10 potentials and edges of a bulk crystal in our DFT code, 2 runs (4 to 7 atoms): 5 to 7 s each on 16 vCPUs (AMD EPYC).", "HSE06 band edges of a bulk crystal in our DFT code (4 atoms): 12 s on 16 vCPUs (AMD EPYC).", "HSE06 band edges of a bulk crystal in our DFT code (7 atoms): 10 s on 16 vCPUs (AMD EPYC).", "r²SCAN+rVV10 relaxation of a slab in our DFT code, 3 runs (120 to 246 atoms): 104 to 1,488 s each on 16 vCPUs (Intel Xeon).", "r²SCAN+rVV10 single point of a slab in our DFT code, 3 runs (120 to 246 atoms): 54 to 625 s each on 16 vCPUs (AMD EPYC)."]}